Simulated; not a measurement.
{"material": "Pa-3 RuS₂(100) on P4/nmm SnO(001)", "family": "junctions of semiconductors and insulators", "design": {"substrate": "SnO", "film": "RuS2", "fit": 1}, "method": "One abrupt interface between two stoichiometric slabs in vacuum, at 0 K, with the film strained to the substrate. Indices are on the axes of each space group's standard setting. Each crystal was relaxed beforehand in r²SCAN+rVV10 in VASP. The learned potential PET-MAD ranked its faces and endings, and with D3 chose the arrangement, and but for magnetic metals and some other magnets set the film's thinning and inner displacements and each slab's far face, which DFT holds as they are. r²SCAN+rVV10 in our DFT code (PAW, 480 eV, dipole correction) relaxed up to 6 Å on each side of the interface, and the same atoms of each slab alone, for up to three pairs of endings. The values are those of the pair with the highest work of separation less the cost of its two cuts, which is the potential's less what the bare slabs gain in DFT. Band edges are those of the unstrained bulk crystals in HSE06, plus any spin–orbit shift from r²SCAN in VASP, lined up by the atoms' potentials in each slab's middle, and followed to the interface along any field there.", "check_against_measurements": {"summary": "The valence offsets were compared with published measurements on 103 pairs, whatever face was measured, and the conduction offsets on 40, many of them derived from measured gaps. They were 0.91 and 0.93 eV off (root mean square). Half of the valence offsets were within 0.38 eV, but 19 missed by over 1 eV, and the worst by 3.9 eV. Sorted afterwards, those with a face that is said to be made neutral by a partly filled plane, or with a warning of a field, did no better than predicting no change, and those with a gap of over 6 eV were about 1.2 eV off. The work and the dipole are unchecked. About a fifth of the library was added after this comparison: most of its magnets, ordered alloys and semimetals, every crystal of over 24 atoms, and those with Pr, Nd or a noble gas.", "properties": {"valence offset": {"bar": "missed, with a mean error in a change of 0.92 eV, against a bar of 0.35 and 1.76 for predicting no change", "least_change_taken_as_resolved": "0.95 eV"}, "conduction offset": {"bar": "missed, with a mean error in a change of 0.70 eV, against a bar of 0.35 and 1.42 for predicting no change", "least_change_taken_as_resolved": "0.95 eV"}}}, "warnings": ["Nothing tests how far the two crystals would react in time, or whether this interface could be grown. Other faces, endings or oxygen contents can give very different values."], "caution": "Some of these results are doubtful; see the notes after them.", "substrate": {"formula": "SnO", "space_group": "P4/nmm", "lattice_lengths_A": [3.797, 3.797, 4.771], "face": "(001)", "cells_in_the_ending": 1, "outer_planes_before_relaxing": "Sn, O₂ at 1.2 Å, Sn at 2.3 Å", "on_the_relaxed_bare_face": "each element's outermost atom lies at a depth of 0.0 Å for Sn and 1.2 Å for O", "hse06_gap_eV": 0.24, "r2scan_rvv10_gap_without_spin_orbit_coupling_eV": -0.01, "spin_orbit_coupling_included": true, "bare_ionisation_energy_eV": 4.37, "bare_electron_affinity_eV": 4.13}, "film": {"formula": "RuS2", "space_group": "Pa-3", "lattice_lengths_A": [5.618, 5.618, 5.618], "face": "(100)", "cells_in_the_ending": 1, "outer_planes_before_relaxing": "S₂, Ru₂ at 0.6 Å, S₂ at 1.3 Å, S₂ at 2.8 Å", "on_the_relaxed_bare_face": "each element's outermost atom lies at a depth of 0.0 Å for S and 0.8 Å for Ru", "note": "The lattice lengths are the unstrained crystal's, and the bare levels the strained film's.", "hse06_gap_eV": 1.75, "r2scan_rvv10_gap_without_spin_orbit_coupling_eV": 0.89, "spin_orbit_coupling_included": true, "bare_ionisation_energy_eV": 6.01, "bare_electron_affinity_eV": 4.26}, "fit": "1 cell of RuS₂(100) on 2 of SnO(001), with [001] along [110], in 28.8 Å² and 88 atoms; the film is strained by −4.4% and −4.4% in the plane and +1.7% along its normal", "values": {"valence_offset_eV": -0.5, "conduction_offset_eV": 1.01, "work_of_separation_J_per_m2": 1.36, "shortest_distance_across_A": 2.65, "interface_dipole_eV": 1.14, "alignment": "straddling (type I), with the lower conduction edge in SnO and the higher valence edge in SnO"}, "standard_errors": {}, "definitions": {"valence_offset_eV": "The film's valence edge less the substrate's.", "conduction_offset_eV": "The film's conduction edge less the substrate's.", "work_of_separation_J_per_m2": "The energy to part the interface into two relaxed slabs, with the film still strained.", "shortest_distance_across_A": "The shortest distance between an atom of the substrate and one of the film.", "interface_dipole_eV": "How far joining raises the film's levels against the substrate's, from where a common vacuum level puts them."}, "search": ["the learned potential PET-MAD, with D3's dispersion, relaxed 32 placings, and has a work of separation of 1.29 J/m² for this one", "SnO ends, before relaxing and in one cell of its face, in Sn, O₂ at 1.2 Å, Sn at 2.3 Å", "RuS₂ ends, before relaxing and in one cell of its face, in S₂, Ru₂ at 0.6 Å, S₂ at 1.3 Å, S₂ at 2.8 Å"], "other_endings": [], "bonding": "shortest distance across 2.65 Å (Ru–Sn, the film's atom first); contacts within 1.17 times their covalent radii and 0.7 Å of both atoms' shortest: Ru–Sn 6.9 per nm² at 2.65 Å", "structure": {"cell_A": [[3.797, 3.797, 0.0], [-3.797, 3.797, 0.0], [0.0, 0.0, 60.48]], "symbols": "Sn O O Sn Sn O O Sn Sn O O Sn Sn O O Sn Sn O O Sn Sn O O Sn Sn O O Sn Sn O O Sn Sn O O Sn Sn O O Sn S S Ru Ru S S S S Ru Ru S S S S Ru Ru S S S S Ru Ru S S S S Ru Ru S S S S Ru Ru S S S S Ru Ru S S S S Ru Ru S S", "substrate_atoms": 40, "positions_from_the_learned_potential_A": [[-0.0, 1.9, 7.87], [3.79, 3.8, 9.03], [1.89, 1.9, 9.03], [-1.9, 3.8, 10.18], [0.0, 1.9, 12.77], [0.0, 0.0, 13.92], [1.9, 1.9, 13.92], [-1.9, 3.8, 15.08], [0.0, 1.9, 17.54], [0.0, 0.0, 18.7], [1.9, 1.9, 18.7], [-1.9, 3.8, 19.85], [0.0, 1.9, 22.31], [0.0, 0.0, 23.47], [1.9, 1.9, 23.47], [-1.9, 3.8, 24.62], [0.04, 1.86, 27.11], [0.01, 7.58, 28.35], [-1.9, 5.69, 28.35], [-1.84, 3.75, 29.38], [-0.0, 5.7, 7.87], [-0.01, 3.8, 9.03], [1.89, 5.7, 9.03], [1.89, 3.8, 10.18], [-0.0, 5.7, 12.77], [0.0, 3.8, 13.92], [-1.9, 1.9, 13.92], [1.9, 3.8, 15.08], [-0.0, 5.7, 17.54], [0.0, 3.8, 18.7], [-1.9, 1.9, 18.7], [1.9, 3.8, 19.85], [-0.0, 5.7, 22.31], [0.0, 3.8, 23.47], [-1.9, 1.9, 23.47], [1.9, 3.8, 24.62], [-0.03, 5.72, 27.11], [-0.0, 3.79, 28.23], [1.9, 5.68, 28.22], [1.86, 3.85, 29.38], [-1.44, 3.44, 52.61], [1.57, 4.23, 52.61], [-0.38, 1.53, 51.83], [-0.35, 5.29, 51.83], [-3.08, 3.42, 51.28], [1.54, 2.59, 51.28], [-0.32, 4.52, 49.77], [-1.15, 1.56, 49.77], [1.58, 3.48, 49.1], [-2.2, 3.46, 49.1], [-0.31, 6.21, 48.42], [0.53, 1.57, 48.42], [-1.37, 3.48, 46.9], [1.6, 4.31, 46.9], [-0.31, 1.58, 46.23], [-0.3, 5.38, 46.23], [-3.04, 3.47, 45.57], [1.59, 2.64, 45.56], [-0.31, 4.54, 44.04], [-1.14, 1.58, 44.04], [1.59, 3.48, 43.37], [-2.2, 3.48, 43.38], [-0.3, 6.21, 42.71], [0.53, 1.58, 42.71], [-1.37, 3.48, 41.18], [1.6, 4.31, 41.18], [-0.31, 1.58, 40.52], [-0.3, 5.38, 40.52], [-3.04, 3.47, 39.85], [1.59, 2.64, 39.85], [-0.31, 4.54, 38.33], [-1.14, 1.58, 38.33], [1.59, 3.48, 37.66], [-2.2, 3.48, 37.66], [-0.3, 6.21, 37.0], [0.53, 1.58, 37.0], [-1.37, 3.48, 35.48], [1.6, 4.31, 35.47], [-0.31, 1.58, 34.81], [-0.31, 5.37, 34.81], [-3.04, 3.47, 34.13], [1.59, 2.64, 34.13], [-0.3, 4.51, 32.61], [-1.17, 1.58, 32.61], [1.61, 3.44, 31.98], [-2.24, 3.49, 31.98], [-0.28, 6.16, 31.32], [0.48, 1.6, 31.32]], "relaxed_positions_A": [[-0.0, 1.9, 7.87], [3.79, 3.8, 9.03], [1.89, 1.9, 9.03], [-1.9, 3.8, 10.18], [0.0, 1.9, 12.77], [0.0, 0.0, 13.92], [1.9, 1.9, 13.92], [-1.9, 3.8, 15.08], [0.0, 1.9, 17.54], [0.0, 0.0, 18.7], [1.9, 1.9, 18.7], [-1.9, 3.8, 19.85], [0.0, 1.9, 22.31], [0.0, 0.0, 23.47], [1.9, 1.9, 23.47], [-1.9, 3.8, 24.62], [0.04, 1.85, 27.11], [-0.02, 7.58, 28.31], [-1.9, 5.67, 28.31], [-1.82, 3.75, 29.38], [-0.0, 5.7, 7.87], [-0.01, 3.8, 9.03], [1.89, 5.7, 9.03], [1.89, 3.8, 10.18], [0.0, 5.7, 12.77], [0.0, 3.8, 13.92], [-1.9, 1.9, 13.92], [1.9, 3.8, 15.08], [0.0, 5.7, 17.54], [0.0, 3.8, 18.7], [-1.9, 1.9, 18.7], [1.9, 3.8, 19.85], [0.0, 5.7, 22.31], [0.0, 3.8, 23.47], [-1.9, 1.9, 23.47], [1.9, 3.8, 24.62], [-0.04, 5.73, 27.11], [0.01, 3.79, 28.19], [1.9, 5.69, 28.19], [1.86, 3.87, 29.38], [-1.44, 3.45, 52.61], [1.57, 4.24, 52.62], [-0.37, 1.54, 51.83], [-0.34, 5.3, 51.83], [-3.07, 3.43, 51.28], [1.55, 2.61, 51.28], [-0.31, 4.53, 49.78], [-1.15, 1.57, 49.77], [1.59, 3.49, 49.1], [-2.19, 3.47, 49.1], [-0.3, 6.22, 48.42], [0.54, 1.58, 48.42], [-1.36, 3.49, 46.9], [1.6, 4.32, 46.9], [-0.3, 1.59, 46.23], [-0.3, 5.39, 46.23], [-3.03, 3.48, 45.57], [1.6, 2.65, 45.57], [-0.3, 4.55, 44.04], [-1.13, 1.59, 44.04], [1.6, 3.49, 43.38], [-2.2, 3.49, 43.38], [-0.29, 6.22, 42.71], [0.53, 1.59, 42.71], [-1.36, 3.49, 41.19], [1.6, 4.32, 41.19], [-0.3, 1.59, 40.52], [-0.3, 5.39, 40.52], [-3.03, 3.48, 39.86], [1.6, 2.65, 39.86], [-0.3, 4.55, 38.33], [-1.13, 1.59, 38.33], [1.6, 3.49, 37.67], [-2.2, 3.49, 37.67], [-0.29, 6.22, 37.0], [0.53, 1.59, 37.0], [-1.37, 3.49, 35.48], [1.6, 4.32, 35.48], [-0.31, 1.59, 34.81], [-0.3, 5.38, 34.81], [-3.04, 3.48, 34.14], [1.6, 2.64, 34.14], [-0.3, 4.53, 32.63], [-1.16, 1.59, 32.63], [1.61, 3.45, 31.98], [-2.23, 3.5, 31.98], [-0.27, 6.15, 31.32], [0.46, 1.61, 31.32]], "largest_force_eV_per_A": 0.052}, "notes_on_the_results": {"warnings": ["r²SCAN all but closes SnO's gap, so its edges are less sure."]}, "run_times": ["structure search with the learned potential PET-MAD and D3 (88 atoms): 148 s on 16 vCPUs (AMD EPYC).", "r²SCAN+rVV10 potentials and edges of a bulk crystal in our DFT code, 2 runs (4 to 12 atoms): 5 to 7 s each on 16 vCPUs (AMD EPYC, Intel Xeon).", "HSE06 band edges of a bulk crystal in our DFT code, 2 runs (4 to 12 atoms): 8 to 9 s each on 16 vCPUs (AMD EPYC).", "r²SCAN+rVV10 relaxation of a slab in our DFT code, 3 runs (40 to 88 atoms): 60 to 275 s each on 16 vCPUs (AMD EPYC).", "r²SCAN+rVV10 single point of a slab in our DFT code, 3 runs (40 to 88 atoms): 22 to 77 s each on 16 vCPUs (AMD EPYC, Intel Xeon)."]}